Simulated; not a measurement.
{"material": "P6₃/mmc Tm(0001) on C2/m SrBi₂O₄(100)", "family": "metals on semiconductors and insulators", "design": {"substrate": "SrBi2O4", "film": "Tm", "fit": 1}, "method": "Our DFT code. r²SCAN+rVV10 with PAW at 480 eV and a dipole correction, on two stoichiometric slabs that meet at one interface, in vacuum. A metal's slab is about 12 Å thick, and another's about 18 to 22 Å, or less in the densest crystals. The learned potential PET-MAD, with D3, thins the strained film, relaxes each slab's far face, and searches the placings of a few stored endings. It moves a magnetic metal, and some other magnets, only as a whole, and those thin as a usual metal does. For up to three pairs of endings, DFT then relaxes up to 6 Å on each side of the interface, with the rest of the film rigid, and the same atoms of each slab alone. The values are those of the pair with the highest work of separation less the cost of its two cuts, which is the potential's less what the bare slabs gain in DFT. Band edges are the unstrained bulk crystals' in HSE06, plus spin–orbit shifts from r²SCAN in VASP where an element is as heavy as Cu (in a magnet, only with Se, Br, Te or I). They are lined up by the atoms' potentials in each slab's middle, and followed to the interface along any field there. Where a metal's carriers enter r²SCAN's own bands, they are read just behind the relaxed atoms. The crystals were relaxed once beforehand in VASP's r²SCAN+rVV10, and PET-MAD ranked their faces.", "check_against_measurements": {"summary": "The barriers were compared with published measurements on 249 pairs, whatever face was measured and with a pair's two barriers related by its measured gap, and were 0.45 eV off for electrons and 0.53 for holes (root mean square), with the largest misses on wide gaps. Their differences between two substrates under one metal beat predicting none, though for electrons only narrowly without the gaps of over 5 eV, but those between two metals on one substrate didn't: they were 0.44 eV off against 0.38, though 70% of those measured at 0.2 eV or more had the right sign. The works were compared with those of 62 pairs, mostly from liquid drops on ceramics or glass and then raised by 28% (the median by which the solid metals' calculated surface energies exceed their liquids' measured surface tensions), and were 0.76 J/m² too high on average, most of all on nitrides, SiC and diamond, and their differences were worse than predicting none (1.04 against 0.54 J/m²). The dipole is unchecked. Where two metals' barriers were calculated to differ by 0.65 eV or more, the measured difference was typically a third of that, so a ranking of metals is the calculation's, and may not hold in real contacts. The 25 electron barriers that were calculated at 0.6 eV or less, with 1.5 eV or more for holes, were 0.5 eV too low on average. About a fifth of the library was added after this comparison: most of its magnets, ordered alloys and semimetals, every crystal of over 24 atoms, and those with Pr, Nd or a noble gas. Eleven electron barriers with those metals, seven of them Cr's, were then 0.77 eV off, or 0.43 without Cr on BN, which was 2.2 eV too low. Three more were stopped unfinished.", "properties": {"electron barrier": {"bar": "missed, with an error in a change of substrate of 0.63 eV, against a bar of 0.40 and 1.31 for predicting no change", "least_change_taken_as_resolved": "0.65 eV"}, "hole barrier": {"bar": "missed, with an error in a change of substrate of 0.80 eV, against a bar of 0.40 and 1.71 for predicting no change", "least_change_taken_as_resolved": "0.8 eV"}}, "failed": {"a barrier's change between two metals on one substrate": "an error of 0.44 eV, against a bar of 0.40 and 0.38 for predicting no change", "work of separation": "an error in a change of 1.04 J/m², against a bar of 0.45 and 0.54 for predicting no change"}}, "known_limit": "Against measurements of liquid metals on crystals with a gap, this method's works of separation did worse than predicting no change. They are those of ideal, clean faces, and can be many times the measured ones, above all on diamond, SiC and nitrides. Where our DFT code holds a lanthanide's 4f shell in the core, it uses pslibrary's PAW files with an added f projector. That projector was set by agreement with VASP, so a repeat in VASP isn't wholly independent. Our DFT code often warns that a k-mesh, which is shifted off Γ, lacks the crystal's symmetry. For 107 bulk crystals with that warning, the HSE06 gaps were within 0.1 eV of VASP's. Its effect on the slabs is untested.", "no_result": "In the learned potential PET-MAD the two crystals' atoms mix at once, so the search found no abrupt interface.", "run_times": ["HSE06 band edges of a bulk crystal in our DFT code (14 atoms): 13 s on 16 vCPUs (AMD EPYC).", "r²SCAN+rVV10 potentials and edges of a bulk crystal in our DFT code (14 atoms): 9 s on 16 vCPUs (AMD EPYC)."]}